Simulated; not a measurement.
{"series": "Substitution in water of CCC[Si:1](OC)(OC)[O:2]C, with 3 further water molecules", "what_changes": "the etchant", "about": "These values are gathered from the members' own records, and the series may have further members that aren't given here. A pair of members is compared in the methods that have both. The methods disagree on it if two put it in opposite orders, each by more than any stated margin, and it's otherwise too close to tell if one is within that margin. Signs are counted likewise. A percentage is null where the mean size is within the margin. Agreement between methods doesn't show that they're right.", "quantities": [{"quantity": "the free-energy barrier at 25 °C, in kJ/mol, as the largest rise from the separate reactants, their complex or an intermediate", "methods_and_checks": ["Each cluster is a free molecule, whose name gives the bond that breaks after a dash, or as atoms 1 and 2 of its SMILES, and one step's rate isn't a film's etch rate. The functionals' values are def2-TZVPD single points by PySCF 2.15.1, in SMD water unless another continuum is named, on B3LYP-D4's structures, which a learned potential proposed, and with B3LYP-D4's vibrations. Any CCSD(T) is Psi4 1.11's DLPNO, with MP2's correction to the basis limit and ωB97M-V's solvation. The separate reactants are the cluster alone, and the etchant with its waters, each at 1 mol/L but for water, which is pure. Every method's barrier is along the path whose top is the lowest found by ωB97M-V, though it may start from a minimum beside that path, and every method's highest free energy is on that same path, which needn't be the lowest by the other methods. These calculations missed their check against measurements. ωB97M-V's barriers are 13 kJ/mol (17%) off on average for molecules in water, and order 49 of 53 clearly different pairs rightly, but its differences are about as far off as the measured ones are large. Against films' etch rates it's 27 kJ/mol (30%) off for Si, Ge and their compounds, and 44 (54%) too low for metals' oxides. It orders only 24 of 35 clear pairs of films rightly, and wrongly makes nitride faster than silica in dilute HF, and Ge slower than Si in H₂O₂.", "Water's own path also runs in such a bath, so a barrier above water's doesn't mean that this etchant slows the step.", {"for": ["H₃O⁺ (hydrolysis)"], "about": "H₃O⁺ has to stay beside the bond, and one of its own few waters attacks, so its barrier is probably higher than in a bath. "}], "members": [{"member": "OH⁻", "note": "Associative.", "ωB97M-V": 78.5, "PBE0-D3(BJ)": 86.7, "r²SCAN-D4": 78.0, "LC-ωPBE-D3(BJ)": 88.2, "ωB97M-V in C-PCM": 82.1}, {"member": "H₃O⁺ (hydrolysis)", "note": "Associative.", "PBE0-D3(BJ)": 90.3, "r²SCAN-D4": 88.2, "LC-ωPBE-D3(BJ)": 88.8, "ωB97M-V in C-PCM": 82.7}]}, {"quantity": "the path's highest free energy above the separate reactants at 25 °C, in kJ/mol", "methods_and_checks": ["Each cluster is a free molecule, whose name gives the bond that breaks after a dash, or as atoms 1 and 2 of its SMILES, and one step's rate isn't a film's etch rate. The functionals' values are def2-TZVPD single points by PySCF 2.15.1, in SMD water unless another continuum is named, on B3LYP-D4's structures, which a learned potential proposed, and with B3LYP-D4's vibrations. Any CCSD(T) is Psi4 1.11's DLPNO, with MP2's correction to the basis limit and ωB97M-V's solvation. The separate reactants are the cluster alone, and the etchant with its waters, each at 1 mol/L but for water, which is pure. Every method's barrier is along the path whose top is the lowest found by ωB97M-V, though it may start from a minimum beside that path, and every method's highest free energy is on that same path, which needn't be the lowest by the other methods. These calculations missed their check against measurements. ωB97M-V's barriers are 13 kJ/mol (17%) off on average for molecules in water, and order 49 of 53 clearly different pairs rightly, but its differences are about as far off as the measured ones are large. Against films' etch rates it's 27 kJ/mol (30%) off for Si, Ge and their compounds, and 44 (54%) too low for metals' oxides. It orders only 24 of 35 clear pairs of films rightly, and wrongly makes nitride faster than silica in dilute HF, and Ge slower than Si in H₂O₂.", "Water's own path also runs in such a bath, so a barrier above water's doesn't mean that this etchant slows the step.", {"for": ["H₃O⁺ (hydrolysis)"], "about": "H₃O⁺ has to stay beside the bond, and one of its own few waters attacks, so its barrier is probably higher than in a bath. "}], "members": [{"member": "OH⁻", "ωB97M-V": 78.5, "PBE0-D3(BJ)": 86.7, "r²SCAN-D4": 78.0, "LC-ωPBE-D3(BJ)": 88.2, "ωB97M-V in C-PCM": 82.1}, {"member": "H₃O⁺ (hydrolysis)", "PBE0-D3(BJ)": 90.3, "r²SCAN-D4": 88.2, "LC-ωPBE-D3(BJ)": 88.8, "ωB97M-V in C-PCM": 82.7}]}]}